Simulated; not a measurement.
{"formula": "RaCa2MgSi2O8", "space_group": "P-3", "property": "effective masses", "method": {"name": "r²SCAN without spin–orbit coupling or phonons, as the bare bands' conductivity masses, averaged over each edge's carriers at 300 K", "program": "The DFT code and BoltzTraP2 26.3.1"}, "notes": ["A carrier's mass is the harmonic mean over directions.", "The distance to the next band is the least at one k-point, among the states within 0.1 eV of the edge.", "Spin–orbit coupling on its heavy atoms can change the masses markedly.", "Coordinates of k are in the reciprocal axes of the conventional cell.", "The remaining notes are on the crystal's structure and ground state.", "Rough estimates, from structures that learned potentials relaxed, put some other structures of this formula higher, and DFT didn't calculate them.", "Nearly all the compounds of Ra from which the hull is built are copies of like elements' compounds, so a missing competing phase is likelier than usual.", "The gap in r²SCAN is typically 20 to 30% too narrow, by our tests."], "caution": "Some of these results are doubtful; see the notes after them.", "values": {"electron_mass_mₑ": 0.4, "electron_masses_by_direction_mₑ": {"in the ab plane": 0.38, "along c": 0.44}, "electron_density_of_states_mass_mₑ": 0.39, "effective_density_of_conduction_states_at_300_K_per_cm3": 6.2e+18, "conduction_bottom_at": "Γ", "distance_to_the_next_conduction_band_eV": 0.71, "hole_mass_mₑ": 3.8, "hole_masses_by_direction_mₑ": {"in the ab plane": 5.9, "along c": 2.2}, "hole_density_of_states_mass_mₑ": 5.7, "effective_density_of_valence_states_at_300_K_per_cm3": 3.4e+20, "valence_top_at": "near k = (0.33, 0.31, 0.06)", "distance_to_the_next_valence_band_eV": 0.06}, "structure": {"cell": {"a": 5.46, "c": 6.856}, "sites": [["Ra", "1a", 0, 0, 0], ["Ca", "2d", "1/3", "2/3", 0.3391], ["Mg", "1b", 0, 0, 0.5], ["Si", "2d", "1/3", "2/3", 0.7684], ["O", "2d", "1/3", "2/3", 1.0029], ["O", "6g", 0.1134, 0.3573, 0.6713]], "relaxed_in": "r²SCAN", "starting_structure": "a guess, made by putting other elements into another crystal's structure, with its cell estimated from like compounds, by learned potentials and a fit to DFT's volumes"}, "ground_state": {"method": "r²SCAN", "program": "dft", "energy_above_hull_meV_per_atom": 0, "magnetic_order": "none"}, "notes_on_the_results": {"on_the_method": {"known_error": "We have no test on bands as narrow as its holes', whose masses depend strongly on the functional, and whose real carriers often hop as small polarons, while in our tests the electrons' masses of 12 semiconductors were 8% off HSE06's."}}, "run_times": {"this_property": ["r²SCAN single point with band energies, 3 runs (14 atoms, 72 k-points): from 11 s (bands at 1 k-point) to 27 s (bands at 46 k-points) on 4 vCPUs (Intel Xeon), summing to 58 s.", "r²SCAN single point with band energies, 4 runs (14 atoms, 72 k-points): from 14 s to 24 s (both of those: bands at 320 k-points) on 16 vCPUs, summing to 77 s.", "BoltzTraP2, band interpolation and Boltzmann transport (14 atoms, 5 bands, 579 irreducible k-points): 23 s on 4 vCPUs (AMD EPYC).", "Together these used 26 vCPU-minutes."]}}